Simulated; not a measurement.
{"series": "Adsorption of compounds of Ru on a free sheet of graphene", "what_changes": "the ligands", "about": "These values are gathered from the members' own records, and the series may have further members that aren't given here. A pair of members is compared in the methods that have both. The methods disagree on it if two put it in opposite orders, each by more than any stated margin, and it's otherwise too close to tell if one is within that margin. Signs are counted likewise. A percentage is null where the mean size is within the margin. Agreement between methods doesn't show that they're right.", "quantities": [{"quantity": "adsorption energy, in eV", "methods_and_checks": ["Plane-wave PAW DFT, with one adsorbate in a periodic slab's cell. A learned potential proposed the poses, r²SCAN+rVV10 relaxed the best, and the other functionals took its lowest structure, which they relaxed again on metals and left as it was elsewhere, so another form may be lower in them. Each value is for the lowest structure found in which the adsorbate stays whole, counted from the clean slab and the free adsorbate, and is negative for binding. A member that reacted in every start, or in effect in its lowest structure, is missing. Reactions weren't searched for and no barrier was calculated, so a member with no remark on a lower product may be only metastable too. Members can also differ in their cell, as each one's coverage shows, and unlike surfaces in their slab's thickness and in how fully they're ended."], "members": [{"member": "RuO4", "note": "0.8 per nm²; no bond to the surface; its class is unchecked against measurements", "r²SCAN+rVV10": -0.48, "rev-vdW-DF2": -0.43, "RPBE-D3": -0.49}, {"member": "RuCp2", "note": "0.8 per nm²; no bond to the surface; its class is unchecked against measurements", "r²SCAN+rVV10": -0.48, "rev-vdW-DF2": -0.45, "RPBE-D3": -0.49}, {"member": "Ru(EtCp)2", "note": "0.8 per nm²; no bond to the surface; its class is unchecked against measurements", "r²SCAN+rVV10": -0.66, "rev-vdW-DF2": -0.63, "RPBE-D3": -0.66}], "agreement": {"margin": 0.05, "all methods": {"on_each_member's_sign": {"agree": 3, "disagree": 0}, "on_each_pair's_order": {"agree": 2, "disagree": 0, "too_close_to_tell": 1}}, "rev-vdW-DF2 against r²SCAN+rVV10": {"on_each_member's_sign": {"agree": 3, "disagree": 0}, "on_each_pair's_order": {"agree": 2, "disagree": 0, "too_close_to_tell": 1}, "mean_difference": 0.0367, "mean_absolute_difference_as_percent_of_the_mean_size": 6.8, "mean_absolute_difference_in_changes_between_members_as_percent_of_their_mean_size": 11.1}, "RPBE-D3 against r²SCAN+rVV10": {"on_each_member's_sign": {"agree": 3, "disagree": 0}, "on_each_pair's_order": {"agree": 2, "disagree": 0, "too_close_to_tell": 1}, "mean_difference": -0.00667, "mean_absolute_difference_as_percent_of_the_mean_size": 1.2, "mean_absolute_difference_in_changes_between_members_as_percent_of_their_mean_size": 5.6}}}]}